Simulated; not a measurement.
{"property": "nucleation of a metal on a surface: a small cluster, flat against heaped", "metal": "Cu", "atoms": 4, "substrate": "Ru(0001)", "series": ["Cu clusters on Ru(0001), by the number of atoms", "Clusters of 4 atoms on Ru(0001), by the metal", "Clusters of 4 Cu atoms, by the substrate"], "slab": "The slab was cut from the bulk crystal, and its lowest 32 atoms are held. Its cell has 64 atoms.", "method": "Plane-wave PAW DFT, with a dipole correction, a 3×3 k-mesh and 0.15 eV of Gaussian smearing, from which the energies are extrapolated to none. r²SCAN+rVV10 (cutoff 450 eV) chose the structures. RPBE (420 eV) and PBEsol (420 eV) relaxed those again wherever they give a value, with no wider search. Each of these has its own lattice constant, with r²SCAN+rVV10's c/a. In the DFT code each final energy had a search for lower electronic states with collinear spins, which doesn't try every magnetic order. There is no spin–orbit, zero-point or thermal term, and no vibrations were calculated. The free atom is in each method's lowest state, which needn't be the real atom's.", "search": "The learned potentials PET-MAD-S v1.6.0 and PET-OMat-S v1.0.0 (with D3) relaxed 200 random, grown and altered starts, and any that split or came within 4.3 Å of its periodic image was dropped. r²SCAN+rVV10 at 450 eV on a 2×2 k-mesh shifted off Γ began to relax 17 of their low structures, and went on with 6, of which 2 had the full settings. A potential also chose some of the relaxations' steps, but every structure here ends on DFT's own forces (at most 0.06 eV/Å, or 0.08 in the other relaxed methods).", "definitions": "A cluster is heaped if an atom sits on top of others, or stands over 1.2 Å above one and clearly further from the slab, so an upright one counts. Any other is called flat, and can be tilted, puckered or even three-dimensional. Either may be a saddle. One under which a bond of the slab has parted counts apart, as reacted. Reactions, alloying and defects weren't searched for. But for their difference, the energies are of the lower of flat and heaped, and a positive binding is a gain.", "known_errors": "This method missed our own marks against measurements. In r²SCAN+rVV10, dimers' binding on metals had a median error of 47% (0.09 eV; always guessing the measured median gives 34%), too strong in 6 of 14, with the right sign in 10 of 11 changes over 0.1 eV. Lone atoms' binding, nearly all on metals, had a median error of 26% (0.53 eV; always guessing the measured median gives 15%), too strong in 21 of 26, with the right sign in 48 of 62 changes over 0.1 eV. Whether the flat cluster of six is the lower gave the observed wetting in 50 of 59 pairs, and wrongly said 'wets' in 9 and 'does not wet' in 0, while guessing that metals alone are wetted gets 50. No nitride, silica or passivated face was among these. A search of twice the effort from another seed, on 25 random pairs of this sort, ended over 0.1 eV lower for 8 of 129 structures and as much higher for 1 (by at most 1.2 eV, or 11% of that one's binding against free atoms). It found 6 forms that the first hadn't, and missed 3. With a denser mesh (and a metal one layer thicker) or a wider sheet, the binding per atom of 12 clusters of four against free atoms moved by at most 0.09 eV (2%). Heaped less flat moved by at most 0.11 eV (10% of its mean size), but for one case whose new search missed the lowest heap, by 2.0 eV.", "doubts": ["Some of these results are doubtful; see the notes after them."], "energies_eV": {"heaped less flat, for the whole cluster (positive if flat is lower)": {"r²SCAN+rVV10": 1.08, "RPBE": 0.78, "PBEsol": 1.06}, "binding per atom, against lone adatoms": {"r²SCAN+rVV10": 0.25, "RPBE": 0.16, "PBEsol": 0.25}, "binding of the last atom, against a lone adatom": {"r²SCAN+rVV10": 0.36, "RPBE": 0.23, "PBEsol": 0.36}, "energy per atom over the bulk metal": {"r²SCAN+rVV10": 0.24, "RPBE": 0.09, "PBEsol": 0.21}, "binding per atom, against free atoms": {"r²SCAN+rVV10": 3.89, "RPBE": 2.95, "PBEsol": 3.87}, "binding against two clusters, of 2 and 2 atoms": {"r²SCAN+rVV10": 0.59, "RPBE": 0.38, "PBEsol": 0.58}}, "agreement_on_the_sign": {"heaped less flat, for the whole cluster (positive if flat is lower)": "all 3 methods agree", "binding per atom, against lone adatoms": "all 3 methods agree"}, "structures_in_r²SCAN+rVV10": {"surface_cell_ang": [[10.79, 0.0], [5.39, 9.34]], "flat": {"shape": "planar", "raised_atoms": 0, "distances_between_neighbours_ang": [2.48, 2.52, 2.52, 2.53, 2.53], "each_atom's_nearest_in_the_slab_ang": ["Ru 2.52, Ru 2.55, Ru 2.61", "Ru 2.50, Ru 2.50, Ru 2.60", "Ru 2.52, Ru 2.55, Ru 2.61", "Ru 2.47, Ru 2.58, Ru 2.58"], "heights_over_the_clean_slab's_highest_atom_but_H_ang": [2.01, 1.98, 2.01, 1.99], "largest_move_of_a_slab_atom_but_H_ang": 0.05, "bader_charge_e": 0.13, "atoms'_Hirshfeld_moments_muB": [0.0, 0.0, 0.0, 0.0], "moment_of_the_cell_muB": 0.0, "work_function_eV": 4.5, "binding_within_the_cluster_lifted_off_and_frozen_eV": 6.31, "binding_of_that_frozen_cluster_to_the_slab_eV": 9.27, "distance_to_its_periodic_image_ang": 7.3, "atoms_from_its_middle_ang": ["Cu 0.62 -1.07 0.01", "Cu -1.90 -1.10 -0.01", "Cu -0.62 1.07 0.01", "Cu 1.91 1.10 -0.01"], "nearest_slab_atoms_ang": ["Ru 0.69 0.40 -2.03", "Ru -2.06 0.42 -2.00", "Ru -0.66 -1.99 -2.00", "Ru 2.04 2.76 -1.98", "Ru 3.41 0.38 -1.98", "Ru -3.38 -1.95 -1.98", "Ru -0.67 2.76 -1.98", "Ru 2.06 -1.96 -1.98"]}, "heaped": {"shape": "three-dimensional", "raised_atoms": 1, "distances_between_neighbours_ang": [2.36, 2.36, 2.36, 2.54, 2.54, 2.54], "each_atom's_nearest_in_the_slab_ang": ["Ru 4.20", "Ru 2.55, Ru 2.55, Ru 2.59", "Ru 2.55, Ru 2.55, Ru 2.59", "Ru 2.55, Ru 2.55, Ru 2.59"], "heights_over_the_clean_slab's_highest_atom_but_H_ang": [3.87, 2.02, 2.02, 2.02], "largest_move_of_a_slab_atom_but_H_ang": 0.04, "bader_charge_e": 0.15, "atoms'_Hirshfeld_moments_muB": [0.0, 0.0, 0.0, 0.0], "moment_of_the_cell_muB": 0.0, "work_function_eV": 4.46, "binding_within_the_cluster_lifted_off_and_frozen_eV": 5.94, "binding_of_that_frozen_cluster_to_the_slab_eV": 8.55, "distance_to_its_periodic_image_ang": 8.2, "atoms_from_its_middle_ang": ["Cu 0.00 0.00 1.39", "Cu 0.00 1.46 -0.46", "Cu 1.27 -0.73 -0.46", "Cu -1.27 -0.73 -0.46"], "nearest_slab_atoms_ang": ["Ru 1.38 0.80 -2.50", "Ru -1.38 0.80 -2.50", "Ru 0.00 -1.60 -2.50", "Ru 2.70 -1.56 -2.46", "Ru -2.70 -1.56 -2.46", "Ru 0.00 3.12 -2.46"]}}, "lone_adatom": {"binding_against_the_free_atom_eV": {"r²SCAN+rVV10": 3.64, "RPBE": 2.79, "PBEsol": 3.62}, "in_r²SCAN+rVV10": {"each_atom's_nearest_in_the_slab_ang": ["Ru 2.50, Ru 2.50, Ru 2.50"], "heights_over_the_clean_slab's_highest_atom_but_H_ang": [1.93], "largest_move_of_a_slab_atom_but_H_ang": 0.04, "bader_charge_e": 0.07, "atoms'_Hirshfeld_moments_muB": [0.0], "moment_of_the_cell_muB": 0.0, "work_function_eV": 4.82}}, "free_atom's_unpaired_electrons": {"r²SCAN+rVV10": 1.0, "RPBE": 1.0, "PBEsol": 1.0}, "bulk_metal_cohesive_energy_eV": {"r²SCAN+rVV10": 4.14, "RPBE": 3.04, "PBEsol": 4.08}, "clean_slab_in_r²SCAN+rVV10": {"work_function_eV": 5.15}, "other_runs": "Those of the lone adatom, the clean slab and the other references are in this pair's record of two atoms, and each smaller cluster's in its own.", "notes_on_the_results": {"doubts": ["The program questioned the state or energy of the lone adatom in r²SCAN+rVV10 (unconfirmed_nonmagnetic_state), the heaped cluster of 3 in r²SCAN+rVV10 (unconfirmed_nonmagnetic_state) and the heaped cluster in r²SCAN+rVV10 (unconfirmed_nonmagnetic_state)."]}, "run_times": ["search for a cluster's structures on the learned potential PET-MAD-S v1.6.0 (68 atoms): 198 s on 8 vCPUs (Intel Xeon).", "search for a cluster's structures on the learned potential PET-OMat-S v1.0.0 (68 atoms): 132 s on 8 vCPUs (AMD EPYC).", "r²SCAN+rVV10 points of a first look at a cluster (first steps chosen on PET-MAD-S v1.6.0, corrected to them), in the DFT code, 7 runs (68 atoms): 63 to 83 s each on 8 vCPUs (AMD EPYC).", "r²SCAN+rVV10 points of a first look at a cluster (first steps chosen on PET-OMat-S v1.0.0, corrected to them), in the DFT code, 10 runs (68 atoms): 60 to 81 s each on 8 vCPUs (AMD EPYC).", "r²SCAN+rVV10 points that relax a cluster, with the search for lower states (first steps chosen on PET-OMat-S v1.0.0, corrected to them), in the DFT code, 2 runs (68 atoms): 926 to 947 s each on 16 vCPUs (AMD EPYC).", "RPBE points that relax a cluster, with the search for lower states (first steps chosen on PET-OMat-S v1.0.0, corrected to them), in the DFT code, 2 runs (68 atoms): 197 to 267 s each on 16 vCPUs (AMD EPYC).", "PBEsol points that relax a cluster, with the search for lower states (first steps chosen on PET-OMat-S v1.0.0, corrected to them), in the DFT code, 2 runs (68 atoms): 180 to 186 s each on 16 vCPUs (AMD EPYC).", "r²SCAN+rVV10 single points of a cluster lifted off its slab, with the search for lower states, in the DFT code, 2 runs (4 atoms): 35 to 50 s each on 8 vCPUs (AMD EPYC)."]}